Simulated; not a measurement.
{"formula": "Ra2GdOsO6", "space_group": "Fm-3m", "property": "effective masses", "method": {"name": "r²SCAN without spin–orbit coupling or phonons, as the bare bands' conductivity masses, averaged over each edge's carriers at 300 K", "program": "The DFT code and BoltzTraP2 26.3.1", "known_error": "We have no test on magnets, whose masses depend strongly on the functional."}, "notes": ["The distance to the next band is the least at one k-point, among the states within 0.1 eV of the edge.", "The masses are averaged over magnetic domains.", "Spin–orbit coupling on its heavy atoms can change the masses markedly.", "The moments are held in their order, which a real crystal may have lost at 300 K. Another order, even of nearly the same energy, can halve or double a heavy mass.", "The remaining notes are on the crystal's structure and ground state.", "Nearly all the compounds of Ra from which the hull is built are copies of like elements' compounds, so a missing competing phase is likelier than usual.", "The magnetic orders were compared without spin–orbit coupling, which is strong on Os, and can change which is lowest.", "r²SCAN can choose the wrong magnetic order, or give one to a crystal that really has none."], "caution": "Some of these results are doubtful; see the notes after them.", "structure": {"cell": {"a": 8.517}, "sites": [["Ra", "8c", 0.25, 0.25, 0.25], ["Gd", "4a", 0, 0, 0], ["Os", "4b", 0.5, 0.5, 0.5], ["O", "24e", 0.2678, 0, 0]], "relaxed_in": "r²SCAN", "starting_structure": "a guess, made by putting other elements into another crystal's structure, with its cell estimated from like compounds, by learned potentials and a fit to DFT's volumes"}, "values": {"electron_mass_mₑ": 0.71, "electron_density_of_states_mass_mₑ": 1.2, "effective_density_of_conduction_states_at_300_K_per_cm3": 3.1e+19, "distance_to_the_next_conduction_band_of_its_spin_eV": 0.63, "hole_mass_mₑ": 2.2, "hole_density_of_states_mass_mₑ": 3.3, "effective_density_of_valence_states_at_300_K_per_cm3": 1.5e+20, "distance_to_the_next_valence_band_of_its_spin_eV": 0.27}, "ground_state": {"method": "r²SCAN", "program": "dft", "energy_above_hull_meV_per_atom": 0, "magnetic_order": "antiferromagnetic"}, "notes_on_the_results": {"notes": ["The gap of these bands, 0.75 eV, is well under HSE06's, 1.91, so their edges may be other states than the real ones, or have other shapes.", "The magnetic cell is twice as large as the crystal's primitive cell. That folds the bands, so the next band can be the same one, brought from another wavevector.", "The remaining notes are on the crystal's structure and ground state.", "Without a U, the gap in r²SCAN of a compound with moments on an open d shell can be several times too narrow."]}, "run_times": {"this_property": ["r²SCAN single point with band energies, 5 runs (20 atoms, 108 k-points, spin-polarised): from 43 s (bands at 30 k-points) to 2.4 min (bands at 320 k-points) on 16 vCPUs, summing to 8.0 min.", "BoltzTraP2, band interpolation and Boltzmann transport (20 atoms, 8 bands, 336 irreducible k-points): 6 s on 4 vCPUs (AMD EPYC).", "Together these used 2.1 vCPU-hours."]}}